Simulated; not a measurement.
{"series": "Wet etching by HF₂⁻, with 3 further water molecules: Si–SiH₃, with OH or F on the centre", "what_changes": "the number of F groups on the centre", "about": "These values are gathered from the members' own records, and the series may have further members that aren't given here. A pair of members is compared in the methods that have both. The methods disagree on it if two put it in opposite orders, each by more than any stated margin, and it's otherwise too close to tell if one is within that margin. Signs are counted likewise. A percentage is null where the mean size is within the margin. Agreement between methods doesn't show that they're right.", "quantities": [{"quantity": "the free-energy barrier at 25 °C, in kJ/mol, as the largest rise from the separate reactants, their complex or an intermediate", "methods_and_checks": ["Each cluster is a free molecule, whose name gives the bond that breaks after a dash, or as atoms 1 and 2 of its SMILES, and one step's rate isn't a film's etch rate. The functionals' values are def2-TZVPD single points by PySCF 2.15.1, in SMD water unless another continuum is named, on B3LYP-D4's structures, which a learned potential proposed, and with B3LYP-D4's vibrations. Any CCSD(T) is Psi4 1.11's DLPNO, with MP2's correction to the basis limit and ωB97M-V's solvation. The separate reactants are the cluster alone, and the etchant with its waters, each at 1 mol/L but for water, which is pure. Every method's barrier is along the path whose top is the lowest found by ωB97M-V, though it may start from a minimum beside that path, and every method's highest free energy is on that same path, which needn't be the lowest by the other methods. These calculations missed their check against measurements. ωB97M-V's barriers are 13 kJ/mol (17%) off on average for molecules in water, and order 49 of 53 clearly different pairs rightly, but its differences are about as far off as the measured ones are large. Against films' etch rates it's 27 kJ/mol (30%) off for Si, Ge and their compounds, and 44 (54%) too low for metals' oxides. It orders only 24 of 35 clear pairs of films rightly, and wrongly makes nitride faster than silica in dilute HF, and Ge slower than Si in H₂O₂."], "members": [{"member": "Si(OH)₃–SiH₃", "note": "Associative.", "ωB97M-V": 56.5, "PBE0-D3(BJ)": 57.8, "r²SCAN-D4": 54.4, "LC-ωPBE-D3(BJ)": 79.4, "CCSD(T)": 67.9, "ωB97M-V in C-PCM": 53.1}, {"member": "Si(OH)₂F–SiH₃", "note": "Associative.", "ωB97M-V": 72.1, "PBE0-D3(BJ)": 73.2, "r²SCAN-D4": 66.3, "LC-ωPBE-D3(BJ)": 97.1, "CCSD(T)": 81.3, "ωB97M-V in C-PCM": 63.6}, {"member": "Si(OH)F₂–SiH₃", "note": "Associative.", "ωB97M-V": 62.1, "PBE0-D3(BJ)": 67.9, "r²SCAN-D4": 56.9, "LC-ωPBE-D3(BJ)": 87.0, "CCSD(T)": 70.8, "ωB97M-V in C-PCM": 60.2}, {"member": "SiF₃–SiH₃", "note": "Associative.", "ωB97M-V": 58.4, "PBE0-D3(BJ)": 63.3, "r²SCAN-D4": 52.2, "LC-ωPBE-D3(BJ)": 77.1, "CCSD(T)": 69.9, "ωB97M-V in C-PCM": 64.1}], "agreement": {"margin": 4.0, "all methods": {"on_each_member's_sign": {"agree": 4, "disagree": 0}, "on_each_pair's_order": {"agree": 1, "disagree": 0, "too_close_to_tell": 5}}, "PBE0-D3(BJ) against ωB97M-V": {"on_each_member's_sign": {"agree": 4, "disagree": 0}, "on_each_pair's_order": {"agree": 4, "disagree": 0, "too_close_to_tell": 2}, "mean_difference": 3.28, "mean_absolute_difference_as_percent_of_the_mean_size": 5.3, "mean_absolute_difference_in_changes_between_members_as_percent_of_their_mean_size": 35.0}, "r²SCAN-D4 against ωB97M-V": {"on_each_member's_sign": {"agree": 4, "disagree": 0}, "on_each_pair's_order": {"agree": 3, "disagree": 0, "too_close_to_tell": 3}, "mean_difference": -4.82, "mean_absolute_difference_as_percent_of_the_mean_size": 7.7, "mean_absolute_difference_in_changes_between_members_as_percent_of_their_mean_size": 25.5}, "LC-ωPBE-D3(BJ) against ωB97M-V": {"on_each_member's_sign": {"agree": 4, "disagree": 0}, "on_each_pair's_order": {"agree": 4, "disagree": 0, "too_close_to_tell": 2}, "mean_difference": 22.9, "mean_absolute_difference_as_percent_of_the_mean_size": 36.7, "mean_absolute_difference_in_changes_between_members_as_percent_of_their_mean_size": 41.4}, "CCSD(T) against ωB97M-V": {"on_each_member's_sign": {"agree": 4, "disagree": 0}, "on_each_pair's_order": {"agree": 3, "disagree": 0, "too_close_to_tell": 3}, "mean_difference": 10.2, "mean_absolute_difference_as_percent_of_the_mean_size": 16.4, "mean_absolute_difference_in_changes_between_members_as_percent_of_their_mean_size": 21.0}, "ωB97M-V in C-PCM against ωB97M-V": {"on_each_member's_sign": {"agree": 4, "disagree": 0}, "on_each_pair's_order": {"agree": 2, "disagree": 0, "too_close_to_tell": 4}, "mean_difference": -2.02, "mean_absolute_difference_as_percent_of_the_mean_size": 7.8, "mean_absolute_difference_in_changes_between_members_as_percent_of_their_mean_size": 87.3}}}, {"quantity": "the path's highest free energy above the separate reactants at 25 °C, in kJ/mol", "methods_and_checks": ["Each cluster is a free molecule, whose name gives the bond that breaks after a dash, or as atoms 1 and 2 of its SMILES, and one step's rate isn't a film's etch rate. The functionals' values are def2-TZVPD single points by PySCF 2.15.1, in SMD water unless another continuum is named, on B3LYP-D4's structures, which a learned potential proposed, and with B3LYP-D4's vibrations. Any CCSD(T) is Psi4 1.11's DLPNO, with MP2's correction to the basis limit and ωB97M-V's solvation. The separate reactants are the cluster alone, and the etchant with its waters, each at 1 mol/L but for water, which is pure. Every method's barrier is along the path whose top is the lowest found by ωB97M-V, though it may start from a minimum beside that path, and every method's highest free energy is on that same path, which needn't be the lowest by the other methods. These calculations missed their check against measurements. ωB97M-V's barriers are 13 kJ/mol (17%) off on average for molecules in water, and order 49 of 53 clearly different pairs rightly, but its differences are about as far off as the measured ones are large. Against films' etch rates it's 27 kJ/mol (30%) off for Si, Ge and their compounds, and 44 (54%) too low for metals' oxides. It orders only 24 of 35 clear pairs of films rightly, and wrongly makes nitride faster than silica in dilute HF, and Ge slower than Si in H₂O₂."], "members": [{"member": "Si(OH)₃–SiH₃", "ωB97M-V": 56.5, "PBE0-D3(BJ)": 57.8, "r²SCAN-D4": 54.4, "LC-ωPBE-D3(BJ)": 79.4, "CCSD(T)": 67.9, "ωB97M-V in C-PCM": 53.1}, {"member": "Si(OH)₂F–SiH₃", "ωB97M-V": 72.1, "PBE0-D3(BJ)": 73.2, "r²SCAN-D4": 66.3, "LC-ωPBE-D3(BJ)": 97.1, "CCSD(T)": 81.3, "ωB97M-V in C-PCM": 63.6}, {"member": "Si(OH)F₂–SiH₃", "ωB97M-V": 59.2, "PBE0-D3(BJ)": 67.9, "r²SCAN-D4": 50.0, "LC-ωPBE-D3(BJ)": 87.0, "CCSD(T)": 70.8, "ωB97M-V in C-PCM": 57.1}, {"member": "SiF₃–SiH₃", "ωB97M-V": 53.0, "PBE0-D3(BJ)": 60.3, "r²SCAN-D4": 39.6, "LC-ωPBE-D3(BJ)": 77.1, "CCSD(T)": 69.9, "ωB97M-V in C-PCM": 57.6}], "agreement": {"margin": 4.0, "all methods": {"on_each_member's_sign": {"agree": 4, "disagree": 0}, "on_each_pair's_order": {"agree": 3, "disagree": 2, "too_close_to_tell": 1}}, "PBE0-D3(BJ) against ωB97M-V": {"on_each_member's_sign": {"agree": 4, "disagree": 0}, "on_each_pair's_order": {"agree": 4, "disagree": 0, "too_close_to_tell": 2}, "mean_difference": 4.6, "mean_absolute_difference_as_percent_of_the_mean_size": 7.6, "mean_absolute_difference_in_changes_between_members_as_percent_of_their_mean_size": 48.0}, "r²SCAN-D4 against ωB97M-V": {"on_each_member's_sign": {"agree": 4, "disagree": 0}, "on_each_pair's_order": {"agree": 4, "disagree": 0, "too_close_to_tell": 2}, "mean_difference": -7.62, "mean_absolute_difference_as_percent_of_the_mean_size": 12.7, "mean_absolute_difference_in_changes_between_members_as_percent_of_their_mean_size": 62.2}, "LC-ωPBE-D3(BJ) against ωB97M-V": {"on_each_member's_sign": {"agree": 4, "disagree": 0}, "on_each_pair's_order": {"agree": 4, "disagree": 0, "too_close_to_tell": 2}, "mean_difference": 24.9, "mean_absolute_difference_as_percent_of_the_mean_size": 41.4, "mean_absolute_difference_in_changes_between_members_as_percent_of_their_mean_size": 26.0}, "CCSD(T) against ωB97M-V": {"on_each_member's_sign": {"agree": 4, "disagree": 0}, "on_each_pair's_order": {"agree": 3, "disagree": 0, "too_close_to_tell": 3}, "mean_difference": 12.3, "mean_absolute_difference_as_percent_of_the_mean_size": 20.4, "mean_absolute_difference_in_changes_between_members_as_percent_of_their_mean_size": 38.8}, "ωB97M-V in C-PCM against ωB97M-V": {"on_each_member's_sign": {"agree": 4, "disagree": 0}, "on_each_pair's_order": {"agree": 3, "disagree": 0, "too_close_to_tell": 3}, "mean_difference": -2.35, "mean_absolute_difference_as_percent_of_the_mean_size": 7.7, "mean_absolute_difference_in_changes_between_members_as_percent_of_their_mean_size": 67.7}}}]}